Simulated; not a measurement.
{"reaction": "SiCl(CH3)3 + Si(OSiH3)3 → Si(CH3)3 + SiCl(OSiH3)3", "site": "Si(OSiH3)3 stands for an E′ centre, which is a threefold Si with an unpaired electron. The surface is silica.", "what": "Abstraction. It breaks Si–Cl, and makes Si–Cl.", "about": "In area-selective deposition, unwanted growth often starts at a few sites or flaws of the surface that should stay bare. This is one first reaction at such a site, of a precursor, a fragment of one, an inhibitor, a co-reactant or a by-product. The second reactant is a small molecule that stands for one site of a surface, and its other groups only cap the bonds that would go on into the solid. It's free in the gas, so it lacks the solid's stiffness, crowding and neighbouring sites, and a cap that bends round and binds can set a value or a trend. Each molecule is taken as a monomer, though some dimerise, as many of Al's do. The entropies and rates are those of two free molecules, so they don't give a chance of sticking to a surface. The reaction was listed by rule, so the same pair may react faster in another way, and its molecules may never have been made. A complex may be held by a cap, and needn't be the lowest. Formulas show which atoms were joined at the start, and no multiple bonds.", "method": {"program": "PySCF 2.15.1, in Gaussian basis sets with density fitting. Elements beyond Kr have scalar-relativistic core potentials, and lighter ones no relativity.", "search": "The learned potential OrbMol-v2 searched each molecule's shapes, conformers and spins. It sought the path from random guesses with the bonds half made, and by drawing the free molecules together, and followed each saddle down on both sides. Isomers of one complex are taken to interconvert freely.", "structures": "The lowest few forms of each molecule and the lowest path's saddles were relaxed in ωB97X-D3(BJ), in def2-TZVP with def2-SVP on C and H. So were that path's intermediates, and the reactants' complex and the deepest one where the potential binds them by over 34 kJ/mol, in one whole spin. That functional also gave the harmonic vibrations (by finite differences), the dipoles, the Mayer bond orders and the Hirshfeld charges, whose free atoms are spherical, spin-restricted Hartree–Fock ones.", "energies": "Single points on those structures in def2-TZVPD, with no counterpoise correction. ωB97M-V is the main method, and each molecule has the spin that is lowest in it. Open shells are unrestricted, and so is a singlet saddle, pair's complex or molecule with a partly filled d shell, where ωB97X-D3(BJ) finds that lower. Those states were tested for stability only in that functional, from which the others start. The d⁰ molecules of Cr, Ru and Os were tested too, unless a doubt says otherwise, but are taken as open shells only where all four functionals prefer that by 8 kJ/mol or more, since exact exchange favours it. Other singlet molecules are restricted and untested. r²SCAN has no exact exchange, and usually puts barriers too low. Spin–orbit coupling is left out, but for the levels of free O, OH and halogen atoms, which are from separate first-order PBE0 runs in our DFT code.", "CCSD(T)": "On restricted Hartree–Fock orbitals with a frozen core, in def2-TZVPP, plus MP2's change on going to def2-QZVPP. It isn't extrapolated to a complete basis. Transition metals' outer s and p shells, and the d shells of Ga to Br and In to I, are correlated in these valence bases with no counterpoise correction, which overbinds their saddles and complexes (by up to 26 kJ/mol, or 39%, in a few tests in MP2).", "thermal_terms": "Ideal gases at 1 bar, of rigid rotors with unscaled harmonic vibrations, each in one conformer. The entropy of modes under about 100 cm⁻¹ is damped by Grimme's formula. All the methods share these terms.", "rates": "Transition-state theory from the free reactants over each saddle, with Eckart's tunnelling. That is in series with their meeting, as hard spheres 5 Å across, and with the products' parting, by detailed balance with such a meeting (or for a single product, with its falling apart at kT/h). They're forward rates, in the limit of high pressure, with any complex in a steady state. An error of 10 kJ/mol changes one eightfold at 300 °C. The shared entropies' error can be tenfold too, and isn't in the spread."}, "known_errors": ["Against measurements on small molecules, ωB97M-V missed three of our five marks. Its reaction enthalpies are off by 7 kJ/mol on average (8%) in 27 cases with no transition metal, which passed, and by 20 (24%) in 14 with one, which missed. Its 16 rates of abstraction are off threefold on average, which passed. Its 12 other rates are off twentyfold, and their changes between like cases by 106%, which missed. The worst are its only two of transition metals: Ti(NMe2)4 with NH3 is ten million times too slow, for no known reason, and Fe(CO)4 with H2, which changes spin, 20,000 times too fast. Its 20 activation energies are off by 7 kJ/mol (42%), which missed. In that order CCSD(T), which lacks that Ti case, is off by 6%, 16%, elevenfold, eightfold and 21%. Four more cases have no calculated rate. Nearly all the rates are of silanes and germanes, and none is of Mo, W, Ru, Rh or Ir, nor of an exchange between centres, a silylation, an addition to an oxo or a transfer of O.", "In 47 random cases with a rate, most of them small, a separate search from other random starts gave one over ten times higher in 1 (2%), by 300,000 times, and over ten times lower in 2.", "DFT refines only the potential's lowest saddle for a stage, unless that fails. ", "No site's model was checked against a measurement on a surface. So a small difference between two sites may be chance."], "molecules": {"SiCl(CH3)3": {"spin": "singlet", "reacting_bonds": ["Si–Cl 2.08 Å, order 1.09"], "charges_e": ["Si +0.39"], "dipole_D": 2.32, "symmetry_number": 3}, "Si(OSiH3)3": {"spin": "doublet", "dipole_D": 0.33, "symmetry_number": 3}, "Si(CH3)3": {"spin": "doublet", "dipole_D": 0.75, "symmetry_number": 3}, "SiCl(OSiH3)3": {"spin": "singlet", "reacting_bonds": ["Si–Cl 2.06 Å, order 1.12"], "charges_e": ["Si +0.57"], "dipole_D": 0.12, "symmetry_number": 3}}, "reaction_enthalpy_at_298_K_kJ_mol": {"ωB97M-V": -5.6, "PW6B95-D3(BJ)": -5.2, "PBE0-D3(BJ)": -6.4, "r²SCAN-D4": -4.1, "CCSD(T)": -7.8, "range": "3.7 kJ/mol, of values near zero", "signs": "agree"}, "of_which_zero_point_kJ_mol": 0.4, "reaction_entropy_at_298_K_J_mol_K": -7.3, "ωB97M-V_reaction_free_energy_at_1_bar_kJ_mol": {"100 °C": -2.9, "200 °C": -2.2, "300 °C": -1.5, "400 °C": -0.7}, "paths": [{"whole_spin": "doublet", "tries": 224, "path": "The lowest found. A lower one may exist.", "stages": [{"saddle_between": "the reactants' complex and the products' complex, by descents on the potential, whose saddle is like this one", "imaginary_mode_cm-1": "103i", "enthalpy_over_the_free_reactants_at_298_K_kJ_mol": {"ωB97M-V": 57.3, "PW6B95-D3(BJ)": 44.5, "PBE0-D3(BJ)": 45.8, "r²SCAN-D4": 51.4, "range": "12.8 kJ/mol, 26% of their mean size", "signs": "agree"}, "of_which_zero_point_kJ_mol": 6.7, "entropy_at_298_K_J_mol_K": -211.2, "parting": ["Si–Cl 2.58 Å, order 0.40"], "forming": ["Si–Cl 2.46 Å, order 0.50"], "other_bonds_between_the_two": ["Si–Si 2.56 Å, order 0.53"], "charge_on_the_first_reactants_atoms_e": 0.09, "spin_on_them": 0.64, "structure_Å": "C 0.00 0.00 0.00; H 0.31 -1.04 -0.20; H 0.83 0.51 0.51; H -0.87 -0.02 0.67; Si -0.35 0.91 -1.59; C 1.29 0.95 -2.50; H 2.06 1.28 -1.78; H 1.29 1.64 -3.36; H 1.57 -0.05 -2.85; C -1.13 2.56 -1.23; H -2.15 2.43 -0.84; H -1.17 3.21 -2.11; H -0.53 3.07 -0.45; Cl -2.33 -0.74 -1.78; Si -0.74 -2.39 -4.15; H -1.98 -3.16 -3.89; H -0.04 -2.97 -5.32; H 0.15 -2.45 -2.96; O -1.08 -0.83 -4.53; Si -1.62 0.50 -3.78; O -0.87 1.77 -4.50; Si -1.50 3.08 -5.28; H -2.37 3.87 -4.37; H -0.35 3.92 -5.71; H -2.28 2.67 -6.47; O -3.18 0.86 -4.07; Si -4.68 0.23 -3.77; H -5.58 0.81 -4.79; H -5.15 0.63 -2.42; H -4.66 -1.24 -3.90"}]}], "rates": {"°C": [100, 200, 300, 400], "log10_rate_constant_cm3_per_molecule_and_s": {"ωB97M-V": [-25.4, -23.4, -22.1, -21.1], "PW6B95-D3(BJ)": [-23.6, -22.0, -20.9, -20.1], "PBE0-D3(BJ)": [-23.8, -22.2, -21.1, -20.2], "r²SCAN-D4": [-24.6, -22.8, -21.6, -20.7], "range": [1.8, 1.4, 1.2, 1.0]}, "ωB97M-V_log10_chance_per_collision": [-15.8, -13.9, -12.6, -11.7], "ωB97M-V_limited_at_300_°C_by": "a saddle", "ωB97M-V_tunnelling_factor_at_the_highest_saddle": [1.0, 1.0, 1.0, 1.0]}, "run_times": ["search over shapes, conformers and spins, with the learned potential OrbMol-v2, 4 runs (13 to 17 atoms): 14 to 60 s each on 4 vCPUs (AMD EPYC, Intel Xeon).", "ωB97X-D3(BJ) relaxations and vibrations, and single points in four functionals, in PySCF, 2 runs (14 to 16 atoms): 279 to 1,794 s each on 8 vCPUs (AMD EPYC, Intel Xeon).", "ωB97X-D3(BJ) relaxations and vibrations, and single points in four functionals, in PySCF (13 atoms): 464 s on 4 vCPUs (AMD EPYC).", "ωB97X-D3(BJ) relaxations and vibrations, and single points in four functionals, in PySCF (17 atoms): 846 s on 16 vCPUs (AMD EPYC).", "search for a reaction's path, with the learned potential OrbMol-v2, 2 runs (30 atoms): 776 to 925 s each on 16 vCPUs (Intel Xeon).", "ωB97X-D3(BJ) saddle search and vibrations, and single points in four functionals, in PySCF (30 atoms): 4,745 s on 32 vCPUs (AMD EPYC).", "CCSD(T) in a triple-zeta basis, and MP2 in that and a quadruple-zeta one, in PySCF, 2 runs (13 to 14 atoms): 504 to 1,891 s each on 16 vCPUs (AMD EPYC).", "CCSD(T) in a triple-zeta basis, and MP2 in that and a quadruple-zeta one, in PySCF, 2 runs (16 to 17 atoms): 2,468 to 6,995 s each on 32 vCPUs (AMD EPYC)."]}